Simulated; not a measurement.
{"reaction": "Al(CH3CH(CH3)O)(CH3)2 + cyclo[OSiH2OSiH2OSiH2] → Al(OSiH2OSiH2OSiH2OCH(CH3)2)(CH3)2", "site": "cyclo[OSiH2OSiH2OSiH2] stands for a siloxane ring of three Si. The surface is silica.", "what": "Exchange, which opens the ring. It breaks Al–O and Si–O, and makes Al–O and Si–O.", "abbreviations": {"CH3CH(CH3)O": "isopropoxide"}, "about": "In area-selective deposition, unwanted growth often starts at a few sites or flaws of the surface that should stay bare. This is one first reaction at such a site, of a precursor, a fragment of one, an inhibitor, a co-reactant or a by-product. The second reactant is a small molecule that stands for one site of a surface, and its other groups only cap the bonds that would go on into the solid. It's free in the gas, so it lacks the solid's stiffness, crowding and neighbouring sites, and a cap that bends round and binds can set a value or a trend. Each molecule is taken as a monomer, though some dimerise, as many of Al's do. The entropies and rates are those of two free molecules, so they don't give a chance of sticking to a surface. The reaction was listed by rule, so the same pair may react faster in another way, and its molecules may never have been made. A complex may be held by a cap, and needn't be the lowest. Formulas show which atoms were joined at the start, and no multiple bonds.", "method": {"program": "PySCF 2.15.1, in Gaussian basis sets with density fitting. Elements beyond Kr have scalar-relativistic core potentials, and lighter ones no relativity.", "search": "The learned potential OrbMol-v2 searched each molecule's shapes, conformers and spins. It sought the path from random guesses with the bonds half made, and by drawing the free molecules together, and followed each saddle down on both sides. Isomers of one complex are taken to interconvert freely.", "structures": "The lowest few forms of each molecule and the lowest path's saddles were relaxed in ωB97X-D3(BJ), in def2-TZVP with def2-SVP on C and H. So were that path's intermediates, and the reactants' complex and the deepest one where the potential binds them by over 34 kJ/mol, in one whole spin. That functional also gave the harmonic vibrations (by finite differences), the dipoles, the Mayer bond orders and the Hirshfeld charges, whose free atoms are spherical, spin-restricted Hartree–Fock ones.", "energies": "Single points on those structures in def2-TZVPD, with no counterpoise correction. ωB97M-V is the main method, and each molecule has the spin that is lowest in it. Open shells are unrestricted, and so is a singlet saddle, pair's complex or molecule with a partly filled d shell, where ωB97X-D3(BJ) finds that lower. Those states were tested for stability only in that functional, from which the others start. The d⁰ molecules of Cr, Ru and Os were tested too, unless a doubt says otherwise, but are taken as open shells only where all four functionals prefer that by 8 kJ/mol or more, since exact exchange favours it. Other singlet molecules are restricted and untested. r²SCAN has no exact exchange, and usually puts barriers too low. Spin–orbit coupling is left out, but for the levels of free O, OH and halogen atoms, which are from separate first-order PBE0 runs in our DFT code.", "thermal_terms": "Ideal gases at 1 bar, of rigid rotors with unscaled harmonic vibrations, each in one conformer. The entropy of modes under about 100 cm⁻¹ is damped by Grimme's formula. All the methods share these terms.", "rates": "Transition-state theory from the free reactants over each saddle, with Eckart's tunnelling. That is in series with their meeting, as hard spheres 5 Å across, and with the products' parting, by detailed balance with such a meeting (or for a single product, with its falling apart at kT/h). They're forward rates, in the limit of high pressure, with any complex in a steady state. An error of 10 kJ/mol changes one eightfold at 300 °C. The shared entropies' error can be tenfold too, and isn't in the spread."}, "known_errors": ["Against measurements on small molecules, ωB97M-V missed three of our five marks. Its reaction enthalpies are off by 7 kJ/mol on average (8%) in 27 cases with no transition metal, which passed, and by 20 (24%) in 14 with one, which missed. Its 16 rates of abstraction are off threefold on average, which passed. Its 12 other rates are off twentyfold, and their changes between like cases by 106%, which missed. The worst are its only two of transition metals: Ti(NMe2)4 with NH3 is ten million times too slow, for no known reason, and Fe(CO)4 with H2, which changes spin, 20,000 times too fast. Its 20 activation energies are off by 7 kJ/mol (42%), which missed. In that order CCSD(T), which lacks that Ti case, is off by 6%, 16%, elevenfold, eightfold and 21%. Four more cases have no calculated rate. Nearly all the rates are of silanes and germanes, and none is of Mo, W, Ru, Rh or Ir, nor of an exchange between centres, a silylation, an addition to an oxo or a transfer of O.", "In 47 random cases with a rate, most of them small, a separate search from other random starts gave one over ten times higher in 1 (2%), by 300,000 times, and over ten times lower in 2.", "DFT refines only the potential's lowest saddle for a stage, unless that fails. ", "No site's model was checked against a measurement on a surface. So a small difference between two sites may be chance."], "molecules": {"Al(CH3CH(CH3)O)(CH3)2": {"spin": "singlet", "reacting_bonds": ["Al–O 1.70 Å, order 1.14"], "charges_e": ["Al +0.61"], "dipole_D": 0.99, "symmetry_number": 1}, "cyclo[OSiH2OSiH2OSiH2]": {"spin": "singlet", "reacting_bonds": ["Si–O 1.64 Å, order 1.11"], "charges_e": ["Si +0.51"], "dipole_D": 0.0, "symmetry_number": 6}, "Al(OSiH2OSiH2OSiH2OCH(CH3)2)(CH3)2": {"spin": "singlet", "reacting_bonds": ["Al–O 1.75 Å, order 0.96", "Si–O 1.68 Å, order 0.92"], "charges_e": ["Al +0.48", "Si +0.49"], "dipole_D": 4.08, "symmetry_number": 1}}, "the_parted_bond_in_the_product": "Al–O 1.96 Å, order 0.43", "reaction_enthalpy_at_298_K_kJ_mol": {"ωB97M-V": -125.2, "PW6B95-D3(BJ)": -126.4, "PBE0-D3(BJ)": -123.0, "r²SCAN-D4": -124.8, "range": "3.4 kJ/mol, 3% of their mean size", "signs": "agree"}, "of_which_zero_point_kJ_mol": 9.7, "reaction_entropy_at_298_K_J_mol_K": -207.7, "ωB97M-V_reaction_free_energy_at_1_bar_kJ_mol": {"100 °C": -48.2, "200 °C": -28.4, "300 °C": -9.1, "400 °C": 9.9}, "paths": [{"whole_spin": "singlet", "tries": 96, "path": "The lowest found. A lower one may exist.", "stages": [{"no_barrier": "On the potential the free reactants can fall together into an intermediate with both the old and the new bonds with no barrier. ωB97X-D3(BJ) single points at 21 places on that approach, from +4 to -119 kJ/mol over those molecules in their lowest spins, show none over 4 kJ/mol, though one between two of them wouldn't show, and that functional and basis tend to bind more than ωB97M-V does."}, {"saddle_between": "an intermediate with both the old and the new bonds and the product, by descents on the potential, whose saddle is like this one", "imaginary_mode_cm-1": "80i", "enthalpy_over_the_free_reactants_at_298_K_kJ_mol": {"ωB97M-V": -86.4, "PW6B95-D3(BJ)": -89.2, "PBE0-D3(BJ)": -87.6, "r²SCAN-D4": -86.9, "range": "2.8 kJ/mol, 3% of their mean size", "signs": "agree"}, "of_which_zero_point_kJ_mol": 8.9, "entropy_at_298_K_J_mol_K": -221.1, "parting": ["Al–O 1.84 Å, order 0.60", "Si–O 1.89 Å, order 0.65"], "forming": ["Al–O 1.85 Å, order 0.63", "Si–O 1.82 Å, order 0.67"], "charge_on_the_first_reactants_atoms_e": 0.1, "structure_Å": "Al 0.00 0.00 0.00; C -0.11 0.86 1.75; H -0.85 1.69 1.76; H -0.39 0.16 2.55; H 0.86 1.31 2.04; C 0.24 1.01 -1.65; H 0.36 0.35 -2.52; H -0.62 1.67 -1.86; H 1.13 1.66 -1.61; C -3.22 -0.26 0.13; H -3.05 -0.31 1.22; H -2.83 0.70 -0.24; H -4.31 -0.27 -0.05; C -2.55 -1.43 -0.58; H -2.96 -2.38 -0.19; C -2.72 -1.38 -2.09; H -2.22 -2.25 -2.56; H -3.78 -1.41 -2.36; H -2.27 -0.46 -2.50; O -1.16 -1.42 -0.24; O 1.10 -1.48 0.13; Si 2.47 -1.59 1.07; H 2.06 -1.67 2.49; H 3.27 -0.37 0.81; O 3.30 -2.92 0.63; Si 2.50 -4.33 0.28; H 2.81 -5.34 1.31; H 2.92 -4.78 -1.07; O 0.91 -3.98 0.32; Si -0.06 -2.85 -0.46; H -1.28 -3.71 -0.37; H 0.35 -2.76 -1.89"}], "lowest_complexes_found": [{"what": "an intermediate with both the old and the new bonds", "enthalpy_over_the_free_reactants_at_298_K_kJ_mol": {"ωB97M-V": -96.2, "PW6B95-D3(BJ)": -98.2, "PBE0-D3(BJ)": -97.9, "r²SCAN-D4": -95.8, "range": "2.4 kJ/mol, 2% of their mean size", "signs": "agree"}, "entropy_at_298_K_J_mol_K": -198.6, "parting": ["Al–O 1.81 Å, order 0.68", "Si–O 1.77 Å, order 0.76"], "forming": ["Al–O 1.90 Å, order 0.55", "Si–O 1.92 Å, order 0.54"], "charge_on_the_first_reactants_atoms_e": 0.05}]}], "rates": {"°C": [100, 200, 300, 400], "log10_rate_constant_cm3_per_molecule_and_s": {"ωB97M-V": [-9.6, -9.5, -9.8, -10.5], "PW6B95-D3(BJ)": [-9.6, -9.5, -9.7, -10.3], "PBE0-D3(BJ)": [-9.6, -9.5, -9.7, -10.4], "r²SCAN-D4": [-9.6, -9.5, -9.8, -10.5], "range": [0.0, 0.0, 0.1, 0.2]}, "ωB97M-V_log10_chance_per_collision": [0.0, 0.0, -0.3, -1.1], "ωB97M-V_limited_at_300_°C_by": "a saddle", "ωB97M-V_tunnelling_factor_at_the_highest_saddle": [1.0, 1.0, 1.0, 1.0]}, "doubts": ["Some of these results are doubtful; see the notes after them."], "notes_on_the_results": {"doubts": ["In the product the new group has bent back and binds the metal again (Al–O 1.96 Å, order 0.43), which lowers its enthalpy and entropy. A surface may not allow that, unless it's by a neighbouring group of the site itself.", "Its highest saddle lies below the free reactants in electronic energy, where transition-state theory overstates the rate.", "In the product the parted bond is only 0.26 Å longer than it was, so some of it remains, as a bridge or as in a σ complex."]}, "run_times": ["search over shapes, conformers and spins, with the learned potential OrbMol-v2, 2 runs (12 to 20 atoms): 23 to 70 s each on 4 vCPUs (AMD EPYC, Intel Xeon).", "ωB97X-D3(BJ) relaxations and vibrations, and single points in four functionals, in PySCF, 2 runs (12 to 20 atoms): 376 to 726 s each on 8 vCPUs (AMD EPYC).", "search over shapes, conformers and spins, with the learned potential OrbMol-v2 (32 atoms): 138 s on 16 vCPUs (Intel Xeon).", "ωB97X-D3(BJ) relaxations and vibrations, and single points in four functionals, in PySCF (32 atoms): 2,859 s on 32 vCPUs (AMD EPYC).", "search for a reaction's path, with the learned potential OrbMol-v2 (32 atoms): 2,060 s on 16 vCPUs (AMD EPYC).", "ωB97X-D3(BJ) single points along a path, in PySCF (32 atoms): 765 s on 32 vCPUs (AMD EPYC).", "ωB97X-D3(BJ) saddle search and vibrations, and single points in four functionals, in PySCF (32 atoms): 3,310 s on 32 vCPUs (Intel Xeon).", "ωB97X-D3(BJ) relaxation of a complex, its vibrations, and single points in four functionals, in PySCF, 2 runs (32 atoms): 3,075 to 5,880 s each on 32 vCPUs (AMD EPYC, Intel Xeon)."]}